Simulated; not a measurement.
{"property": "nucleation of a metal on a surface: a small cluster, flat against heaped", "metal": "Nb", "atoms": 2, "substrate": "bare WC(0001), ending in W", "series": ["Nb clusters on bare WC(0001), ending in W, by the number of atoms", "Clusters of 2 atoms on bare WC(0001), ending in W, by the metal", "Clusters of 2 Nb atoms, by the substrate"], "slab": "The slab was cut from the bulk crystal, with 7 atomic layers, and W outermost on both sides. The lowest 3 are held at the bulk's places. Its cell has 84 atoms.", "method": "Plane-wave PAW DFT, with a dipole correction, a 3×3 k-mesh and 0.15 eV of Gaussian smearing, from which the energies are extrapolated to none. r²SCAN+rVV10 (cutoff 450 eV) chose the structures. RPBE (420 eV) and PBEsol (420 eV) relaxed those again wherever they give a value, with no wider search. All are on r²SCAN+rVV10's lattice. In the DFT code each final energy had a search for lower electronic states with collinear spins, which doesn't try every magnetic order. There is no spin–orbit, zero-point or thermal term, and no vibrations were calculated. The free atom is in each method's lowest state, which needn't be the real atom's.", "search": "The learned potentials PET-MAD-S v1.6.0 and PET-OMat-S v1.0.0 (with D3) and a third one relaxed 350 random, grown and altered starts, and any that split or came within 4.3 Å of its periodic image was dropped. r²SCAN+rVV10 at 450 eV on a 2×2 k-mesh shifted off Γ began to relax 8 of their low structures, and went on with 2, of which 1 had the full settings. A potential also chose some of the relaxations' steps, but every structure here ends on DFT's own forces (at most 0.06 eV/Å, or 0.08 in the other relaxed methods).", "definitions": "A cluster is heaped if an atom sits on top of others, or stands over 1.2 Å above one and clearly further from the slab, so an upright one counts. Any other is called flat, and can be tilted, puckered or even three-dimensional. Either may be a saddle. One under which a bond of the slab has parted counts apart, as reacted. Reactions, alloying and defects weren't searched for. But for their difference, the energies are of the lower of flat and heaped, and a positive binding is a gain.", "known_errors": "This method missed our own marks against measurements. In r²SCAN+rVV10, dimers' binding on metals had a median error of 47% (0.09 eV; always guessing the measured median gives 34%), too strong in 6 of 14, with the right sign in 10 of 11 changes over 0.1 eV. Lone atoms' binding, nearly all on metals, had a median error of 26% (0.53 eV; always guessing the measured median gives 15%), too strong in 21 of 26, with the right sign in 48 of 62 changes over 0.1 eV. Whether the flat cluster of six is the lower gave the observed wetting in 50 of 59 pairs, and wrongly said 'wets' in 9 and 'does not wet' in 0, while guessing that metals alone are wetted gets 50. No nitride, silica or passivated face was among these. A search of twice the effort from another seed, on 25 random pairs of this sort, ended over 0.1 eV lower for 8 of 129 structures and as much higher for 1 (by at most 1.2 eV, or 11% of that one's binding against free atoms). It found 6 forms that the first hadn't, and missed 3. With a denser mesh (and a metal one layer thicker) or a wider sheet, the binding per atom of 12 clusters of four against free atoms moved by at most 0.09 eV (2%). Heaped less flat moved by at most 0.11 eV (10% of its mean size), but for one case whose new search missed the lowest heap, by 2.0 eV.", "doubts": ["Some of these results are doubtful; see the notes after them."], "energies_eV": {"binding per atom, against lone adatoms": {"r²SCAN+rVV10": 0.2, "RPBE": 0.26, "PBEsol": 0.33}, "binding of the last atom, against a lone adatom": {"r²SCAN+rVV10": 0.4, "RPBE": 0.53, "PBEsol": 0.67}, "energy per atom over the bulk metal": {"r²SCAN+rVV10": 0.77, "RPBE": 0.77, "PBEsol": 0.89}, "binding per atom, against free atoms": {"r²SCAN+rVV10": 5.99, "RPBE": 5.61, "PBEsol": 6.82}}, "agreement_on_the_sign": {"binding per atom, against lone adatoms": "all 3 methods agree"}, "forms_not_found": {"heaped": "The potentials' search gave no heaped structure, so DFT tried none."}, "structures_in_r²SCAN+rVV10": {"surface_cell_ang": [[10.07, 0.0], [-5.04, 8.72]], "flat": {"shape": "a line", "raised_atoms": 0, "distances_between_neighbours_ang": [2.33], "each_atom's_nearest_in_the_slab_ang": ["W 2.61, W 2.66, W 2.98", "W 2.63, W 2.64, W 3.01"], "heights_over_the_clean_slab's_highest_atom_but_H_ang": [2.15, 2.15], "largest_move_of_a_slab_atom_but_H_ang": 0.05, "bader_charge_e": 0.41, "atoms'_Hirshfeld_moments_muB": [0.0, 0.0], "moment_of_the_cell_muB": 0.0, "work_function_eV": 3.52, "binding_within_the_cluster_lifted_off_and_frozen_eV": 3.05, "binding_of_that_frozen_cluster_to_the_slab_eV": 8.92, "distance_to_its_periodic_image_ang": 7.9, "atoms_from_its_middle_ang": ["Nb 0.86 0.78 0.00", "Nb -0.86 -0.78 0.00"], "nearest_slab_atoms_ang": ["W 1.29 2.19 -2.15", "W -1.25 -2.24 -2.15", "W -1.23 0.74 -2.12", "W 1.29 -0.78 -2.11"]}}, "lone_adatom": {"binding_against_the_free_atom_eV": {"r²SCAN+rVV10": 5.79, "RPBE": 5.35, "PBEsol": 6.48}, "in_r²SCAN+rVV10": {"each_atom's_nearest_in_the_slab_ang": ["W 2.61, W 2.61, W 2.61"], "heights_over_the_clean_slab's_highest_atom_but_H_ang": [1.98], "largest_move_of_a_slab_atom_but_H_ang": 0.03, "bader_charge_e": 0.43, "atoms'_Hirshfeld_moments_muB": [0.0], "moment_of_the_cell_muB": 0.0, "work_function_eV": 4.1}}, "free_atom's_unpaired_electrons": {"r²SCAN+rVV10": 5.0, "RPBE": 5.0, "PBEsol": 5.0}, "bulk_metal_cohesive_energy_eV": {"r²SCAN+rVV10": 6.76, "RPBE": 6.39, "PBEsol": 7.7}, "clean_slab_in_r²SCAN+rVV10": {"work_function_eV": 5.18}, "notes_on_the_results": {"doubts": ["The program questioned the state or energy of the free atom in PBEsol (fractionally_occupied_shell)."]}, "run_times": ["relaxations with a learned potential, and not DFT, 5 runs (85 to 86 atoms): 1 to 13 s each on one shared H100.", "search for a cluster's structures on the learned potential PET-MAD-S v1.6.0, 2 runs (85 to 86 atoms): 125 to 288 s each on 8 vCPUs (Intel Xeon).", "search for a cluster's structures on the learned potential PET-OMat-S v1.0.0, 2 runs (85 to 86 atoms): 70 to 284 s each on 8 vCPUs (AMD EPYC, Intel Xeon).", "r²SCAN+rVV10 points of a first look at a cluster, in the DFT code, 4 runs (85 to 86 atoms): 13 to 15 s each on one H100.", "r²SCAN+rVV10 points of a first look at a cluster (first steps chosen on PET-MAD-S v1.6.0, corrected to them), in the DFT code, 6 runs (85 to 86 atoms): 17 to 23 s each on one H100.", "r²SCAN+rVV10 points of a first look at a cluster (first steps chosen on PET-OMat-S v1.0.0, corrected to them), in the DFT code, 2 runs (85 to 86 atoms): 17 to 19 s each on one H100.", "r²SCAN+rVV10 points that relax a cluster (first steps chosen on PET-MAD-S v1.6.0, corrected to them), in the DFT code (86 atoms): 34 s on one H100.", "r²SCAN+rVV10 points that relax a cluster, with the search for lower states (first steps chosen on PET-MAD-S v1.6.0, corrected to them), in the DFT code (86 atoms): 55 s on one H100.", "RPBE points that relax a cluster, with the search for lower states (first steps chosen on PET-MAD-S v1.6.0, corrected to them), in the DFT code (86 atoms): 41 s on one H100.", "PBEsol points that relax a cluster, with the search for lower states (first steps chosen on PET-MAD-S v1.6.0, corrected to them), in the DFT code (86 atoms): 36 s on one H100.", "r²SCAN+rVV10 single points of a cluster lifted off its slab, with the search for lower states, in the DFT code (2 atoms): 12 s on one H100.", "r²SCAN+rVV10 relaxation of a clean slab (84 atoms): 321 s on 16 vCPUs (AMD EPYC).", "test of whether clusters break a slab's bonds, on the learned potential PET-MAD-S v1.6.0 (88 atoms): 135 s on 4 vCPUs (AMD EPYC).", "test of whether clusters break a slab's bonds, on the learned potential PET-OMat-S v1.0.0 (88 atoms): 120 s on 4 vCPUs (AMD EPYC).", "drawing of a cluster's random starts, 8 runs (85 to 88 atoms): 2 to 4 s each on 4 vCPUs (AMD EPYC, Intel Xeon).", "r²SCAN+rVV10 points that relax a cluster, with the search for lower states, in the DFT code (85 atoms): 33 s on one H100.", "RPBE relaxation of a clean slab, 2 runs (84 atoms): 19 to 276 s each on 16 vCPUs (AMD EPYC).", "RPBE points that relax a cluster, with the search for lower states, in the DFT code (85 atoms): 21 s on one H100.", "PBEsol relaxation of a clean slab, 2 runs (84 atoms): 14 to 209 s each on 16 vCPUs (AMD EPYC).", "PBEsol points that relax a cluster, with the search for lower states, in the DFT code (85 atoms): 21 s on one H100.", "r²SCAN+rVV10 single point of a clean slab, with the search for lower states, in the DFT code (84 atoms): 375 s on 16 vCPUs (AMD EPYC).", "r²SCAN+rVV10 states of a free atom in the DFT code (1 atoms): 89 s on 8 vCPUs (AMD EPYC).", "r²SCAN+rVV10 relaxation of a bulk metal in the DFT code (1 atoms): 10 s on 8 vCPUs (AMD EPYC).", "RPBE single point of a clean slab, with the search for lower states, in the DFT code (84 atoms): 190 s on 16 vCPUs (AMD EPYC).", "RPBE states of a free atom in the DFT code (1 atoms): 17 s on 8 vCPUs (AMD EPYC).", "RPBE relaxation of a bulk metal in the DFT code (1 atoms): 8 s on 8 vCPUs (AMD EPYC).", "PBEsol single point of a clean slab, with the search for lower states, in the DFT code (84 atoms): 194 s on 16 vCPUs (AMD EPYC).", "PBEsol states of a free atom in the DFT code (1 atoms): 28 s on 8 vCPUs (AMD EPYC).", "PBEsol relaxation of a bulk metal in the DFT code (1 atoms): 8 s on 8 vCPUs (AMD EPYC)."]}